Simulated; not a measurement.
{"material": "P6₃/mmc AuSn(10-11) on F-43m YNiBi(110)", "family": "metals on semiconductors and insulators", "design": {"substrate": "YNiBi", "film": "AuSn", "fit": 1}, "method": "One abrupt interface between two stoichiometric slabs in vacuum, at 0 K, with the film strained to the substrate. Indices are on the axes of each space group's standard setting. Each crystal was relaxed beforehand in r²SCAN+rVV10 in VASP. The learned potential PET-MAD ranked its faces and endings, and with D3 chose the arrangement, and but for magnetic metals and some other magnets set the film's thinning and inner displacements and each slab's far face, which DFT holds as they are. r²SCAN+rVV10 in our DFT code (PAW, 480 eV, dipole correction) relaxed up to 6 Å on each side of the interface, and the same atoms of each slab alone, for up to three pairs of endings. The values are those of the pair with the highest work of separation less the cost of its two cuts, which is the potential's less what the bare slabs gain in DFT. Band edges are those of the unstrained bulk crystals in HSE06, plus any spin–orbit shift from r²SCAN in VASP, lined up by the atoms' potentials in each slab's middle, and followed to the interface along any field there.", "check_against_measurements": {"summary": "The barriers were compared with published measurements on 249 pairs, whatever face was measured and with a pair's two barriers related by its measured gap, and were 0.45 eV off for electrons and 0.53 for holes (root mean square), with the largest misses on wide gaps. Their differences between two substrates under one metal beat predicting none, though for electrons only narrowly without the gaps of over 5 eV, but those between two metals on one substrate didn't: they were 0.44 eV off against 0.38, though 70% of those measured at 0.2 eV or more had the right sign. The works were compared with those of 62 pairs, mostly from liquid drops on ceramics or glass and then raised by 28% (the median by which the solid metals' calculated surface energies exceed their liquids' measured surface tensions), and were 0.76 J/m² too high on average, most of all on nitrides, SiC and diamond, and their differences were worse than predicting none (1.04 against 0.54 J/m²). The dipole is unchecked. Where two metals' barriers were calculated to differ by 0.65 eV or more, the measured difference was typically a third of that, so a ranking of metals is the calculation's, and may not hold in real contacts. The 25 electron barriers that were calculated at 0.6 eV or less, with 1.5 eV or more for holes, were 0.5 eV too low on average. About a fifth of the library was added after this comparison: most of its magnets, ordered alloys and semimetals, every crystal of over 24 atoms, and those with Pr, Nd or a noble gas. Eleven electron barriers with those metals, seven of them Cr's, were then 0.77 eV off, or 0.43 without Cr on BN, which was 2.2 eV too low. Three more were stopped unfinished.", "properties": {"electron barrier": {"bar": "missed, with an error in a change of substrate of 0.63 eV, against a bar of 0.40 and 1.31 for predicting no change", "least_change_taken_as_resolved": "0.65 eV"}, "hole barrier": {"bar": "missed, with an error in a change of substrate of 0.80 eV, against a bar of 0.40 and 1.71 for predicting no change", "least_change_taken_as_resolved": "0.8 eV"}}, "failed": {"a barrier's change between two metals on one substrate": "an error of 0.44 eV, against a bar of 0.40 and 0.38 for predicting no change", "work of separation": "an error in a change of 1.04 J/m², against a bar of 0.45 and 0.54 for predicting no change"}}, "known_limit": "Against measurements of liquid metals on crystals with a gap, this method's works of separation did worse than predicting no change. They are those of ideal, clean faces, and can be many times the measured ones, above all on diamond, SiC and nitrides. Our DFT code often warns that a k-mesh, which is shifted off Γ, lacks the crystal's symmetry. For 107 bulk crystals with that warning, the HSE06 gaps were within 0.1 eV of VASP's. Its effect on the slabs is untested.", "warnings": ["Spin–orbit coupling may close or invert YNiBi's gap, which these edges don't allow for, so they may be out by a few tenths of an eV.", "Nothing tests how far the two crystals would react in time, or whether this interface could be grown. Other faces, endings or oxygen contents can give very different values."], "caution": "Some of these results are doubtful; see the notes after them.", "substrate": {"formula": "YNiBi", "space_group": "F-43m", "lattice_lengths_A": [6.427, 6.427, 6.427], "face": "(110)", "cells_in_the_ending": 1, "outer_planes_before_relaxing": "YNiBi, YNiBi at 2.3 Å", "on_the_relaxed_bare_face": "each element's outermost atom lies at a depth of 0.0 Å for Bi, 0.2 Å for Y and 0.4 Å for Ni", "hse06_gap_eV": 0.22, "r2scan_rvv10_gap_without_spin_orbit_coupling_eV": 0.3, "spin_orbit_coupling_included": true, "bare_ionisation_energy_eV": 3.67, "bare_electron_affinity_eV": 3.45}, "film": {"formula": "AuSn", "space_group": "P6_3/mmc", "lattice_lengths_A": [4.334, 4.334, 5.586], "face": "(10-11)", "cells_in_the_ending": 1, "outer_planes_before_relaxing": "Au, AuSn at 1.4 Å, Sn at 1.8 Å", "on_the_relaxed_bare_face": "each element's outermost atom lies at a depth of 0.0 Å for Au and 1.0 Å for Sn", "note": "The lattice lengths are the unstrained crystal's, and the bare levels the strained film's.", "bare_work_function_eV": 4.61}, "fit": "2 cells of AuSn(10-11) on 2 of YNiBi(110), with [1-210] along [1-10], in 58.4 Å² and 92 atoms; the film is strained by +4.9% and −4.5% in the plane and +0.3% along its normal", "values": {"electron_barrier_eV": 0.24, "hole_barrier_eV": -0.03, "work_of_separation_J_per_m2": 1.75, "shortest_distance_across_A": 2.53, "interface_dipole_eV": 0.92}, "standard_errors": {"work_of_separation_J_per_m2": 0.03, "electron_barrier_eV": 0.2, "hole_barrier_eV": 0.2, "interface_dipole_eV": 0.26, "shortest_distance_across_A": 0.01}, "definitions": {"electron_barrier_eV": "The substrate's conduction edge less the Fermi level.", "hole_barrier_eV": "The Fermi level less the substrate's valence edge.", "work_of_separation_J_per_m2": "The energy to part the interface into two relaxed slabs, with the film still strained.", "shortest_distance_across_A": "The shortest distance between an atom of the substrate and one of the film.", "interface_dipole_eV": "How far joining raises the film's levels against the substrate's, from where a common vacuum level puts them.", "standard_errors": "Rough allowances for tied endings, a field in a slab, charge in r²SCAN's bands or a semimetal's gap on the k-mesh. They aren't statistical, and leave out the method's own error."}, "search": ["the learned potential PET-MAD, with D3's dispersion, relaxed 32 placings of 2 pairs of endings, and has a work of separation of 1.75 J/m² for this one", "YNiBi ends, before relaxing and in one cell of its face, in YNiBi, YNiBi at 2.3 Å", "AuSn ends, before relaxing and in one cell of its face, in Au, AuSn at 1.4 Å, Sn at 1.8 Å"], "other_endings": ["in the same DFT with AuSn ending in AuSn, Sn at 0.5 Å, Au at 1.8 Å, which ranks 0.06 J/m² behind: electron barrier 0.28 eV, hole barrier −0.07 eV, dipole +0.58 eV and work of separation 1.69 J/m², with a bare work function of 4.32 eV for AuSn and Sn–Ni nearest across (its joined cell's furthest atom, of Ni, moved 1.45 Å; less sure, for charge in r²SCAN's own bands, a negative barrier and a rearranged joined cell)", "another pair of endings ties with the first, in this ranking or in the potential's alone, so its values could have come first"], "bonding": "shortest distance across 2.53 Å (Sn–Ni, the film's atom first); contacts within 1.17 times their covalent radii and 0.7 Å of both atoms' shortest: Sn–Ni 1.7 per nm² at 2.53 Å, Au–Ni 3.4 per nm² at 2.67–2.89 Å, Au–Bi 5.1 per nm² at 2.70–3.18 Å, Au–Y 8.6 per nm² at 3.03–3.49 Å, Sn–Y 3.4 per nm² at 3.44–3.52 Å", "structure": {"cell_A": [[4.545, 0.0, 0.0], [0.0, 12.855, 0.0], [0.0, 0.0, 48.0]], "symbols": "Y Ni Bi Y Ni Bi Y Ni Bi Y Ni Bi Y Ni Bi Y Ni Bi Y Ni Bi Y Ni Bi Y Ni Bi Y Ni Bi Y Ni Bi Y Ni Bi Y Ni Bi Y Ni Bi Y Ni Bi Y Ni Bi Y Ni Bi Y Ni Bi Y Ni Bi Y Ni Bi Sn Au Sn Au Sn Au Sn Au Sn Au Sn Au Sn Au Sn Au Sn Au Sn Au Sn Au Sn Au Sn Au Sn Au Sn Au Sn Au", "substrate_atoms": 60, "positions_from_the_learned_potential_A": [[2.27, 3.21, 7.5], [4.54, 1.53, 7.66], [2.27, 0.04, 7.33], [4.54, 12.85, 9.72], [2.27, 4.82, 9.71], [4.54, 3.23, 9.74], [2.27, 3.21, 12.02], [0.0, 1.61, 12.02], [2.27, 0.0, 12.02], [0.0, 0.0, 14.29], [2.27, 4.82, 14.29], [0.0, 3.21, 14.29], [2.27, 3.21, 16.56], [0.0, 1.61, 16.56], [2.27, 0.0, 16.56], [0.0, 0.0, 18.83], [2.27, 4.82, 18.83], [0.0, 3.21, 18.83], [2.27, 3.21, 21.11], [0.0, 1.61, 21.11], [2.27, 0.0, 21.11], [0.0, 12.84, 23.37], [2.27, 4.83, 23.37], [0.0, 3.21, 23.36], [2.27, 3.21, 25.6], [0.01, 1.61, 25.63], [2.28, 0.04, 25.65], [0.02, 0.13, 28.08], [2.25, 4.82, 27.95], [0.0, 3.3, 27.82], [2.27, 9.63, 7.5], [4.54, 7.96, 7.66], [2.27, 6.47, 7.33], [4.54, 6.43, 9.72], [2.27, 11.25, 9.71], [4.54, 9.66, 9.74], [2.27, 9.64, 12.02], [0.0, 8.03, 12.02], [2.27, 6.43, 12.02], [0.0, 6.43, 14.29], [2.27, 11.25, 14.29], [0.0, 9.64, 14.29], [2.27, 9.64, 16.56], [0.0, 8.03, 16.56], [2.27, 6.43, 16.56], [0.0, 6.43, 18.83], [2.27, 11.25, 18.83], [0.0, 9.64, 18.83], [2.27, 9.64, 21.11], [0.0, 8.03, 21.11], [2.27, 6.43, 21.11], [4.54, 6.42, 23.41], [2.28, 11.26, 23.36], [0.0, 9.62, 23.37], [2.28, 9.62, 25.59], [4.54, 7.98, 25.72], [2.26, 6.42, 25.76], [4.51, 6.51, 28.19], [2.29, 11.29, 27.74], [0.01, 9.85, 27.73], [2.52, 7.26, 40.67], [0.26, 5.4, 40.36], [2.53, 3.92, 40.37], [0.25, 7.93, 39.02], [0.26, 5.54, 37.52], [2.53, 3.8, 37.41], [0.25, 2.05, 37.32], [2.53, 6.1, 35.84], [2.7, 3.61, 34.52], [2.45, 8.44, 34.39], [0.23, 6.62, 34.16], [0.71, 4.18, 32.72], [2.19, 8.13, 31.64], [4.41, 6.36, 31.35], [2.2, 5.07, 30.48], [4.45, 8.8, 30.22], [0.25, 0.84, 40.67], [2.53, 11.83, 40.36], [0.25, 10.35, 40.37], [2.52, 1.5, 39.02], [2.53, 11.97, 37.52], [0.26, 10.23, 37.41], [2.53, 8.48, 37.32], [0.26, 12.53, 35.84], [0.16, 10.11, 34.48], [0.31, 1.88, 34.16], [2.55, 0.23, 34.12], [2.37, 10.78, 32.72], [0.15, 1.76, 31.27], [2.31, 12.55, 30.04], [0.08, 11.36, 31.19], [2.43, 2.43, 29.73]], "relaxed_positions_A": [[2.27, 3.21, 7.5], [4.54, 1.53, 7.66], [2.27, 0.04, 7.33], [4.54, 12.85, 9.72], [2.27, 4.82, 9.71], [4.54, 3.23, 9.74], [2.27, 3.21, 12.02], [0.0, 1.61, 12.02], [2.27, 0.0, 12.02], [0.0, 0.0, 14.29], [2.27, 4.82, 14.29], [0.0, 3.21, 14.29], [2.27, 3.21, 16.56], [0.0, 1.61, 16.56], [2.27, 0.0, 16.56], [0.0, 0.0, 18.83], [2.27, 4.82, 18.83], [0.0, 3.21, 18.83], [2.27, 3.21, 21.11], [0.0, 1.61, 21.11], [2.27, 0.0, 21.11], [0.0, 12.85, 23.39], [2.27, 4.84, 23.38], [-0.0, 3.22, 23.35], [2.27, 3.21, 25.6], [-0.0, 1.63, 25.62], [2.28, 0.04, 25.66], [0.02, 0.15, 28.1], [2.24, 4.81, 27.96], [-0.0, 3.33, 27.78], [2.27, 9.63, 7.5], [4.54, 7.96, 7.66], [2.27, 6.47, 7.33], [4.54, 6.43, 9.72], [2.27, 11.25, 9.71], [4.54, 9.66, 9.74], [2.27, 9.64, 12.02], [0.0, 8.03, 12.02], [2.27, 6.43, 12.02], [0.0, 6.43, 14.29], [2.27, 11.25, 14.29], [0.0, 9.64, 14.29], [2.27, 9.64, 16.56], [0.0, 8.03, 16.56], [2.27, 6.43, 16.56], [0.0, 6.43, 18.83], [2.27, 11.25, 18.83], [0.0, 9.64, 18.83], [2.27, 9.64, 21.11], [0.0, 8.03, 21.11], [2.27, 6.43, 21.11], [4.54, 6.43, 23.42], [2.27, 11.25, 23.36], [-0.0, 9.63, 23.37], [2.27, 9.64, 25.61], [4.54, 8.0, 25.71], [2.26, 6.43, 25.76], [4.5, 6.51, 28.17], [2.28, 11.32, 27.77], [0.01, 9.88, 27.74], [2.58, 7.23, 40.62], [0.32, 5.37, 40.31], [2.59, 3.89, 40.32], [0.31, 7.9, 38.97], [0.32, 5.51, 37.47], [2.59, 3.77, 37.36], [0.31, 2.02, 37.27], [2.59, 6.07, 35.79], [2.73, 3.61, 34.42], [2.49, 8.42, 34.34], [0.3, 6.56, 34.15], [0.67, 4.12, 32.64], [2.16, 8.11, 31.59], [4.38, 6.35, 31.37], [2.18, 5.1, 30.48], [4.43, 8.77, 30.19], [0.31, 0.81, 40.62], [2.59, 11.8, 40.31], [0.31, 10.32, 40.32], [2.58, 1.47, 38.97], [2.59, 11.94, 37.47], [0.31, 10.2, 37.36], [2.58, 8.45, 37.27], [0.32, 12.5, 35.79], [0.18, 10.09, 34.42], [0.38, 1.9, 34.19], [2.61, 0.21, 34.11], [2.36, 10.77, 32.67], [0.16, 1.76, 31.23], [2.3, 12.61, 30.1], [0.06, 11.34, 31.11], [2.44, 2.46, 29.63]], "largest_force_eV_per_A": 0.024}, "notes_on_the_results": {"warnings": ["The Fermi level has reached r²SCAN's own valence band, whose carriers hold it back, so the barriers are less sure. The edges are read just behind the relaxed atoms.", "A negative barrier's size isn't reliable, since the edges were corrected after the charge had settled, and the k-mesh misses the band's extremum. It means that there is little or no barrier, and that the other is about the gap."]}, "run_times": ["structure search with the learned potential PET-MAD and D3 (92 atoms): 141 s on 16 vCPUs (Intel Xeon).", "r²SCAN+rVV10 potentials and edges of a bulk crystal in our DFT code (3 atoms): 10 s on 16 vCPUs (AMD EPYC).", "HSE06 band edges of a bulk crystal in our DFT code (3 atoms): 12 s on 16 vCPUs (AMD EPYC).", "r²SCAN+rVV10 relaxation of a slab in our DFT code, 5 runs (32 to 92 atoms): 50 to 412 s each on 16 vCPUs (AMD EPYC, Intel Xeon).", "r²SCAN+rVV10 single point of a slab in our DFT code, 2 runs (92 atoms): 279 to 301 s each on 60 vCPUs (Intel Xeon).", "r²SCAN+rVV10 single point of a slab in our DFT code, 3 runs (32 to 60 atoms): 59 to 74 s each on 16 vCPUs (AMD EPYC, Intel Xeon)."]}